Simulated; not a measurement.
{"material": "C2/m CoGe(100) on P-31m SrSb₂O₆(10-11)", "family": "metals on semiconductors and insulators", "design": {"substrate": "SrSb2O6", "film": "CoGe", "fit": 1}, "method": "One abrupt interface between two stoichiometric slabs in vacuum, at 0 K, with the film strained to the substrate. Indices are on the axes of each space group's standard setting. Each crystal was relaxed beforehand in r²SCAN+rVV10 in VASP. The learned potential PET-MAD ranked its faces and endings, and with D3 chose the arrangement, and but for magnetic metals and some other magnets set the film's thinning and inner displacements and each slab's far face, which DFT holds as they are. r²SCAN+rVV10 in our DFT code (PAW, 480 eV, dipole correction) relaxed up to 6 Å on each side of the interface, and the same atoms of each slab alone, for up to three pairs of endings. The values are those of the pair with the highest work of separation less the cost of its two cuts, which is the potential's less what the bare slabs gain in DFT. Band edges are those of the unstrained bulk crystals in HSE06, plus any spin–orbit shift from r²SCAN in VASP, lined up by the atoms' potentials in each slab's middle, and followed to the interface along any field there.", "check_against_measurements": {"summary": "The barriers were compared with published measurements on 249 pairs, whatever face was measured and with a pair's two barriers related by its measured gap, and were 0.45 eV off for electrons and 0.53 for holes (root mean square), with the largest misses on wide gaps. Their differences between two substrates under one metal beat predicting none, though for electrons only narrowly without the gaps of over 5 eV, but those between two metals on one substrate didn't: they were 0.44 eV off against 0.38, though 70% of those measured at 0.2 eV or more had the right sign. The works were compared with those of 62 pairs, mostly from liquid drops on ceramics or glass and then raised by 28% (the median by which the solid metals' calculated surface energies exceed their liquids' measured surface tensions), and were 0.76 J/m² too high on average, most of all on nitrides, SiC and diamond, and their differences were worse than predicting none (1.04 against 0.54 J/m²). The dipole is unchecked. Where two metals' barriers were calculated to differ by 0.65 eV or more, the measured difference was typically a third of that, so a ranking of metals is the calculation's, and may not hold in real contacts. The 25 electron barriers that were calculated at 0.6 eV or less, with 1.5 eV or more for holes, were 0.5 eV too low on average. About a fifth of the library was added after this comparison: most of its magnets, ordered alloys and semimetals, every crystal of over 24 atoms, and those with Pr, Nd or a noble gas. Eleven electron barriers with those metals, seven of them Cr's, were then 0.77 eV off, or 0.43 without Cr on BN, which was 2.2 eV too low. Three more were stopped unfinished.", "properties": {"electron barrier": {"bar": "missed, with an error in a change of substrate of 0.63 eV, against a bar of 0.40 and 1.31 for predicting no change", "least_change_taken_as_resolved": "0.65 eV"}, "hole barrier": {"bar": "missed, with an error in a change of substrate of 0.80 eV, against a bar of 0.40 and 1.71 for predicting no change", "least_change_taken_as_resolved": "0.8 eV"}}, "failed": {"a barrier's change between two metals on one substrate": "an error of 0.44 eV, against a bar of 0.40 and 0.38 for predicting no change", "work of separation": "an error in a change of 1.04 J/m², against a bar of 0.45 and 0.54 for predicting no change"}}, "known_limit": "Against measurements of liquid metals on crystals with a gap, this method's works of separation did worse than predicting no change. They are those of ideal, clean faces, and can be many times the measured ones, above all on diamond, SiC and nitrides.", "warnings": ["Nothing tests how far the two crystals would react in time, or whether this interface could be grown. Other faces, endings or oxygen contents can give very different values."], "caution": "Some of these results are doubtful; see the notes after them.", "substrate": {"formula": "SrSb2O6", "space_group": "P-31m", "lattice_lengths_A": [5.286, 5.286, 5.347], "face": "(10-11)", "cells_in_the_ending": 1, "outer_planes_before_relaxing": "O₂, SbO at 0.7 Å, SrO at 1.3 Å, Sb at 1.7 Å", "on_the_relaxed_bare_face": "each element's outermost atom lies at a depth of 0.0 Å for O, 0.7 Å for Sb and 1.0 Å for Sr", "hse06_gap_eV": 4.86, "r2scan_rvv10_gap_without_spin_orbit_coupling_eV": 3.7, "spin_orbit_coupling_included": true, "bare_ionisation_energy_eV": 8.79, "bare_electron_affinity_eV": 3.93}, "film": {"formula": "CoGe", "space_group": "C2/m", "lattice_lengths_A": [11.555, 3.704, 4.861], "face": "(100)", "cells_in_the_ending": 1, "outer_planes_before_relaxing": "CoGe, CoGe at 1.4 Å, Ge at 2.8 Å", "on_the_relaxed_bare_face": "each element's outermost atom lies at a depth of 0.0 Å for Ge and 0.4 Å for Co", "note": "The lattice lengths are the unstrained crystal's, and the bare levels the strained film's.", "bare_work_function_eV": 4.76}, "fit": "4 cells of CoGe(100) on 2 of SrSb₂O₆(10-11), with [010] along [2-1-1-3], in 74.4 Å² and 204 atoms; the film is strained by +1.9% and +1.4% in the plane and −1.6% along its normal", "values": {"electron_barrier_eV": 0.76, "hole_barrier_eV": 4.09, "work_of_separation_J_per_m2": 1.51, "shortest_distance_across_A": 1.79, "interface_dipole_eV": 0.07}, "standard_errors": {}, "definitions": {"electron_barrier_eV": "The substrate's conduction edge less the Fermi level.", "hole_barrier_eV": "The Fermi level less the substrate's valence edge.", "work_of_separation_J_per_m2": "The energy to part the interface into two relaxed slabs, with the film still strained.", "shortest_distance_across_A": "The shortest distance between an atom of the substrate and one of the film.", "interface_dipole_eV": "How far joining raises the film's levels against the substrate's, from where a common vacuum level puts them."}, "search": ["the learned potential PET-MAD, with D3's dispersion, relaxed 32 placings of 2 pairs of endings, and has a work of separation of 1.64 J/m² for this one", "SrSb₂O₆ ends, before relaxing and in one cell of its face, in O₂, SbO at 0.7 Å, SrO at 1.3 Å, Sb at 1.7 Å", "CoGe ends, before relaxing and in one cell of its face, in CoGe, CoGe at 1.4 Å, Ge at 2.8 Å"], "other_endings": ["in the same DFT with CoGe ending in Ge, Co₂ at 0.8 Å, Ge at 1.6 Å, CoGe at 3.0 Å, which ranks 0.10 J/m² behind: electron barrier 1.03 eV, hole barrier 3.82 eV, dipole −0.32 eV and work of separation 1.46 J/m², with a bare work function of 4.64 eV for CoGe and Ge–O nearest across (its joined cell's furthest atom, of O, moved 0.99 Å)"], "bonding": "shortest distance across 1.79 Å (Ge–O, the film's atom first); contacts within 1.17 times their covalent radii and 0.7 Å of both atoms' shortest: Ge–O 5.4 per nm² at 1.79–1.98 Å, Co–O 2.7 per nm² at 1.83 Å, Co–Sb 4.0 per nm² at 2.44–2.57 Å", "structure": {"cell_A": [[2.643, 7.039, 0.0], [-10.572, 0.0, 0.0], [0.0, 0.0, 50.4]], "symbols": "O O Sb O Sr O Sb O O O O Sb O Sr O Sb O O O O Sb O Sr O Sb O O O O Sb O Sr O Sb O O O O Sb O Sr O Sb O O O O Sb O Sr O Sb O O O O Sb O Sr O Sb O O O O Sb O Sr O Sb O O O O Sb O Sr O Sb O O O O Sb O Sr O Sb O O O O Sb O Sr O Sb O O O O Sb O Sr O Sb O O Ge Co Co Ge Ge Co Co Ge Ge Co Co Ge Ge Co Co Ge Ge Co Co Ge Ge Co Co Ge Ge Co Co Ge Ge Co Co Ge Ge Co Co Ge Ge Co Co Ge Ge Co Co Ge Ge Co Co Ge Ge Co Co Ge Ge Co Co Ge Ge Co Co Ge Ge Co Co Ge Ge Co Co Ge Ge Co Co Ge Ge Co Co Ge Ge Co Co Ge Ge Co Co Ge Ge Co Co Ge Ge Co Co Ge Ge Co Co Ge", "substrate_atoms": 108, "positions_from_the_learned_potential_A": [[-1.56, 3.11, 6.8], [-0.5, 0.35, 6.84], [-5.33, 2.03, 7.49], [-4.3, 3.77, 7.53], [-5.14, 6.21, 7.86], [-3.56, 1.43, 8.23], [-2.62, 3.19, 8.45], [-1.99, 5.04, 8.89], [-1.02, 2.21, 9.18], [-4.3, 6.16, 10.21], [-3.33, 3.38, 10.32], [-2.64, 5.19, 10.78], [-6.94, 6.9, 11.09], [-5.27, 2.18, 11.42], [-6.28, 4.48, 11.66], [-5.29, 6.19, 11.95], [-1.99, 0.98, 12.39], [-3.64, 5.22, 12.52], [-4.29, 2.1, 13.7], [-5.94, 6.34, 13.83], [-2.64, 1.13, 14.27], [-1.65, 2.84, 14.56], [-2.64, 5.15, 14.85], [-1.0, 0.42, 15.14], [-5.29, 2.12, 15.43], [-4.64, 3.96, 15.87], [-3.64, 1.15, 16.0], [-6.93, 5.08, 17.18], [-5.94, 2.28, 17.31], [-5.29, 4.11, 17.75], [-4.29, 5.81, 18.04], [-2.64, 1.09, 18.33], [-3.64, 3.4, 18.62], [-2.64, 5.1, 18.91], [-7.28, 6.93, 19.35], [-6.28, 4.13, 19.48], [-1.65, 1.02, 20.66], [-3.29, 5.25, 20.79], [-5.29, 0.05, 21.23], [-4.31, 1.76, 21.57], [-5.25, 4.09, 21.84], [-6.29, 6.39, 22.14], [-2.64, 1.06, 22.38], [-2.02, 2.9, 22.86], [-1.0, 0.07, 22.95], [-4.23, 4.01, 24.51], [-3.2, 1.13, 24.29], [-2.57, 2.97, 24.78], [-6.89, 4.67, 25.22], [-2.57, 6.97, 25.08], [-0.89, 2.26, 25.57], [-5.31, 3.82, 26.24], [-3.12, 6.04, 27.24], [-3.56, 2.54, 26.53], [-6.84, 3.11, 6.8], [-5.79, 0.35, 6.84], [-0.04, 2.03, 7.49], [0.98, 3.77, 7.53], [0.15, 6.21, 7.86], [-8.85, 1.43, 8.23], [-7.91, 3.19, 8.45], [-7.27, 5.04, 8.89], [-6.3, 2.21, 9.18], [0.99, 6.16, 10.21], [-8.61, 3.38, 10.32], [-7.93, 5.19, 10.78], [-1.66, 6.9, 11.09], [0.02, 2.18, 11.42], [-1.0, 4.48, 11.66], [0.0, 6.19, 11.95], [-7.28, 0.98, 12.39], [1.65, 5.22, 12.52], [-9.58, 2.1, 13.7], [-0.65, 6.34, 13.83], [-7.93, 1.13, 14.27], [-6.93, 2.84, 14.56], [-7.93, 5.15, 14.85], [-6.28, 0.42, 15.14], [0.0, 2.12, 15.43], [0.65, 3.96, 15.87], [-8.93, 1.15, 16.0], [-1.65, 5.08, 17.18], [-0.65, 2.28, 17.31], [-0.0, 4.11, 17.75], [1.0, 5.81, 18.04], [-7.93, 1.09, 18.33], [-8.93, 3.4, 18.62], [-7.93, 5.1, 18.91], [-1.99, 6.93, 19.35], [-1.0, 4.13, 19.48], [-6.93, 1.02, 20.66], [-8.58, 5.25, 20.79], [-0.0, 0.05, 21.23], [-9.6, 1.77, 21.54], [0.02, 4.09, 21.84], [-1.01, 6.38, 22.14], [-7.94, 1.07, 22.37], [-7.29, 2.91, 22.83], [-6.32, 0.05, 22.94], [1.07, 4.09, 24.4], [-8.57, 1.2, 24.26], [-7.85, 3.01, 24.74], [-1.59, 4.66, 25.1], [-7.85, 7.0, 25.14], [-6.19, 2.19, 25.48], [0.03, 3.95, 26.13], [0.12, 0.51, 27.54], [-8.72, 2.8, 26.52], [-8.84, 0.1, 43.6], [-7.06, 1.43, 42.95], [-9.32, 2.3, 42.98], [-3.87, 6.25, 42.33], [-8.23, 1.88, 40.94], [-5.92, 1.0, 40.78], [-9.82, 0.47, 39.7], [-4.87, 6.63, 39.54], [-9.24, 2.26, 38.26], [-8.72, 0.05, 37.47], [-3.76, 6.21, 37.47], [-6.87, 1.36, 36.69], [-9.89, 0.5, 35.4], [-4.93, 6.66, 35.25], [-5.49, 0.83, 34.09], [-7.8, 1.71, 33.94], [-3.55, 6.13, 32.63], [-8.99, 2.17, 31.85], [-6.67, 1.27, 31.87], [-5.86, 7.0, 31.15], [-5.46, 1.05, 29.77], [-7.78, 1.67, 29.66], [-4.74, 5.5, 27.95], [-8.88, 0.12, 28.35], [-2.89, 1.86, 43.6], [-1.11, 3.19, 42.95], [-3.38, 4.06, 42.98], [-0.57, 0.97, 42.33], [-2.28, 3.64, 40.94], [0.02, 2.76, 40.78], [-3.87, 2.23, 39.7], [-1.57, 1.35, 39.54], [-3.3, 4.02, 38.26], [-2.77, 1.81, 37.47], [-0.46, 0.93, 37.47], [-0.93, 3.12, 36.69], [-3.94, 2.26, 35.4], [-1.62, 1.38, 35.25], [0.46, 2.59, 34.09], [-1.85, 3.47, 33.94], [-0.25, 0.85, 32.64], [-3.04, 3.91, 31.89], [-0.71, 3.06, 31.88], [-2.47, 1.7, 31.11], [0.39, 2.63, 29.76], [-1.9, 3.52, 29.66], [-1.15, 1.15, 28.69], [-3.3, 2.11, 28.34], [-7.51, 3.62, 43.6], [-5.74, 4.95, 42.95], [-8.0, 5.82, 42.98], [-5.19, 2.73, 42.33], [-6.91, 5.4, 40.94], [-4.6, 4.52, 40.78], [-8.49, 3.99, 39.7], [-6.19, 3.11, 39.54], [-7.92, 5.78, 38.26], [-7.4, 3.57, 37.47], [-5.08, 2.69, 37.47], [-5.55, 4.88, 36.69], [-8.57, 4.02, 35.4], [-6.25, 3.14, 35.25], [-4.17, 4.35, 34.09], [-6.48, 5.23, 33.94], [-4.9, 2.62, 32.66], [-7.68, 5.68, 31.88], [-5.35, 4.8, 31.86], [-7.17, 3.47, 31.13], [-4.18, 4.29, 29.85], [-6.56, 5.24, 29.69], [-5.86, 3.13, 28.7], [-8.16, 3.51, 28.24], [-1.57, 5.38, 43.6], [0.21, 6.71, 42.95], [-4.7, 0.54, 42.98], [0.75, 4.49, 42.33], [-3.6, 0.12, 40.94], [1.35, 6.28, 40.78], [-2.55, 5.75, 39.7], [-0.25, 4.87, 39.54], [-4.62, 0.5, 38.26], [-1.45, 5.33, 37.47], [0.86, 4.45, 37.47], [0.4, 6.64, 36.69], [-2.62, 5.78, 35.4], [-0.3, 4.9, 35.25], [1.78, 6.11, 34.09], [-0.53, 6.99, 33.94], [1.07, 4.37, 32.64], [-4.35, 0.45, 31.85], [0.6, 6.56, 31.86], [-1.22, 5.26, 31.17], [1.69, 6.05, 29.76], [-0.65, 7.03, 29.61], [0.28, 4.66, 28.48], [-1.89, 5.52, 28.41]], "relaxed_positions_A": [[-1.56, 3.11, 6.8], [-0.5, 0.35, 6.84], [-5.33, 2.03, 7.49], [-4.3, 3.77, 7.53], [-5.14, 6.21, 7.86], [-3.56, 1.43, 8.23], [-2.62, 3.19, 8.45], [-1.99, 5.04, 8.89], [-1.02, 2.21, 9.18], [-4.3, 6.16, 10.21], [-3.33, 3.38, 10.32], [-2.64, 5.19, 10.78], [-6.94, 6.9, 11.09], [-5.27, 2.18, 11.42], [-6.28, 4.48, 11.66], [-5.29, 6.19, 11.95], [-1.99, 0.98, 12.39], [-3.64, 5.22, 12.52], [-4.29, 2.1, 13.7], [-5.94, 6.34, 13.83], [-2.64, 1.13, 14.27], [-1.65, 2.84, 14.56], [-2.64, 5.15, 14.85], [-1.0, 0.42, 15.14], [-5.29, 2.12, 15.43], [-4.64, 3.96, 15.87], [-3.64, 1.15, 16.0], [-6.93, 5.08, 17.18], [-5.94, 2.28, 17.31], [-5.29, 4.11, 17.75], [-4.29, 5.81, 18.04], [-2.64, 1.09, 18.33], [-3.64, 3.4, 18.62], [-2.64, 5.1, 18.91], [-7.28, 6.93, 19.35], [-6.28, 4.13, 19.48], [-1.65, 1.02, 20.66], [-3.29, 5.25, 20.79], [-5.29, 0.05, 21.23], [-4.31, 1.75, 21.54], [-5.22, 4.1, 21.94], [-6.29, 6.38, 22.11], [-2.64, 1.06, 22.38], [-2.05, 2.9, 22.82], [-1.0, 0.06, 22.94], [-4.23, 4.02, 24.48], [-3.2, 1.14, 24.27], [-2.57, 2.99, 24.77], [-6.87, 4.66, 25.19], [-2.55, 6.96, 25.08], [-0.89, 2.27, 25.53], [-5.3, 3.84, 26.26], [-3.06, 5.97, 27.15], [-3.55, 2.59, 26.5], [-6.84, 3.11, 6.8], [-5.79, 0.35, 6.84], [-0.04, 2.03, 7.49], [0.98, 3.77, 7.53], [0.15, 6.21, 7.86], [-8.85, 1.43, 8.23], [-7.91, 3.19, 8.45], [-7.27, 5.04, 8.89], [-6.3, 2.21, 9.18], [0.99, 6.16, 10.21], [-8.61, 3.38, 10.32], [-7.93, 5.19, 10.78], [-1.66, 6.9, 11.09], [0.02, 2.18, 11.42], [-1.0, 4.48, 11.66], [0.0, 6.19, 11.95], [-7.28, 0.98, 12.39], [1.65, 5.22, 12.52], [-9.58, 2.1, 13.7], [-0.65, 6.34, 13.83], [-7.93, 1.13, 14.27], [-6.93, 2.84, 14.56], [-7.93, 5.15, 14.85], [-6.28, 0.42, 15.14], [0.0, 2.12, 15.43], [0.65, 3.96, 15.87], [-8.93, 1.15, 16.0], [-1.65, 5.08, 17.18], [-0.65, 2.28, 17.31], [0.0, 4.11, 17.75], [1.0, 5.81, 18.04], [-7.93, 1.09, 18.33], [-8.93, 3.4, 18.62], [-7.93, 5.1, 18.91], [-1.99, 6.93, 19.35], [-1.0, 4.13, 19.48], [-6.93, 1.02, 20.66], [-8.58, 5.25, 20.79], [0.0, 0.05, 21.23], [-9.59, 1.76, 21.52], [0.02, 4.09, 21.92], [-1.01, 6.39, 22.12], [-7.94, 1.06, 22.37], [-7.28, 2.89, 22.81], [-6.32, 0.03, 22.92], [1.1, 4.05, 24.34], [-8.55, 1.18, 24.24], [-7.83, 2.99, 24.73], [-1.56, 4.67, 24.99], [-7.87, 6.98, 25.19], [-6.17, 2.2, 25.46], [0.05, 3.96, 26.09], [0.15, 0.55, 27.53], [-8.74, 2.78, 26.46], [-8.88, 0.1, 43.56], [-7.1, 1.43, 42.91], [-9.37, 2.29, 42.94], [-3.91, 6.25, 42.3], [-8.27, 1.88, 40.9], [-5.97, 1.0, 40.74], [-9.86, 0.47, 39.66], [-4.91, 6.63, 39.5], [-9.29, 2.26, 38.22], [-8.76, 0.05, 37.43], [-3.81, 6.21, 37.44], [-6.92, 1.36, 36.65], [-9.93, 0.5, 35.36], [-4.97, 6.66, 35.21], [-5.53, 0.83, 34.05], [-7.84, 1.71, 33.9], [-3.56, 6.11, 32.57], [-9.02, 2.15, 31.8], [-6.7, 1.24, 31.84], [-5.91, 7.0, 31.09], [-5.48, 1.01, 29.75], [-7.74, 1.67, 29.62], [-4.69, 5.55, 27.89], [-8.87, 0.11, 28.36], [-2.93, 1.86, 43.56], [-1.16, 3.19, 42.91], [-3.42, 4.05, 42.94], [-0.61, 0.97, 42.3], [-2.33, 3.64, 40.9], [-0.02, 2.76, 40.74], [-3.91, 2.23, 39.66], [-1.61, 1.35, 39.5], [-3.34, 4.02, 38.22], [-2.82, 1.81, 37.43], [-0.5, 0.93, 37.44], [-0.97, 3.12, 36.65], [-3.98, 2.26, 35.36], [-1.67, 1.38, 35.21], [0.41, 2.59, 34.05], [-1.9, 3.47, 33.9], [-0.26, 0.83, 32.56], [-3.06, 3.88, 31.86], [-0.74, 3.06, 31.84], [-2.5, 1.69, 31.12], [0.36, 2.63, 29.73], [-1.92, 3.51, 29.64], [-1.13, 1.12, 28.69], [-3.34, 2.11, 28.36], [-7.56, 3.62, 43.56], [-5.78, 4.95, 42.91], [-8.05, 5.81, 42.94], [-5.24, 2.73, 42.3], [-6.95, 5.4, 40.9], [-4.64, 4.52, 40.74], [-8.54, 3.99, 39.66], [-6.24, 3.11, 39.5], [-7.97, 5.78, 38.22], [-7.44, 3.57, 37.43], [-5.13, 2.69, 37.44], [-5.59, 4.88, 36.65], [-8.61, 4.02, 35.36], [-6.29, 3.14, 35.21], [-4.21, 4.35, 34.05], [-6.52, 5.23, 33.9], [-4.94, 2.62, 32.6], [-7.7, 5.65, 31.82], [-5.37, 4.81, 31.79], [-7.19, 3.45, 31.13], [-4.2, 4.25, 29.8], [-6.57, 5.2, 29.6], [-5.88, 3.11, 28.66], [-8.19, 3.49, 28.23], [-1.61, 5.38, 43.56], [0.16, 6.71, 42.91], [-4.74, 0.54, 42.94], [0.71, 4.49, 42.3], [-3.65, 0.12, 40.9], [1.3, 6.28, 40.74], [-2.59, 5.75, 39.66], [-0.29, 4.87, 39.5], [-4.66, 0.5, 38.22], [-1.49, 5.33, 37.43], [0.82, 4.45, 37.44], [0.35, 6.64, 36.65], [-2.66, 5.78, 35.36], [-0.34, 4.9, 35.21], [1.73, 6.11, 34.05], [-0.58, 6.99, 33.9], [1.06, 4.36, 32.58], [-4.37, 0.44, 31.83], [0.57, 6.54, 31.82], [-1.25, 5.25, 31.16], [1.66, 6.03, 29.73], [-0.67, 7.05, 29.57], [0.3, 4.64, 28.42], [-1.85, 5.48, 28.39]], "largest_force_eV_per_A": 0.071}, "notes_on_the_results": {"warnings": ["The joined cell has rearranged, moving an atom of O in SrSb₂O₆ by 3.0 Å, and another search could end elsewhere.", "The crystals have begun to react or mix, and the values include that. These atoms have lost at least half of their shortest bonds to their own crystal, and are bonded to the other: 2 O of SrSb₂O₆ (from Sb to Ge)."]}, "run_times": ["structure search with the learned potential PET-MAD and D3 (204 atoms): 609 s on 16 vCPUs (AMD EPYC).", "r²SCAN+rVV10 potentials and edges of a bulk crystal in our DFT code (9 atoms): 5 s on 16 vCPUs (AMD EPYC).", "HSE06 band edges of a bulk crystal in our DFT code (9 atoms): 9 s on 16 vCPUs (AMD EPYC).", "r²SCAN+rVV10 relaxation of a slab in our DFT code, 5 runs (96 to 204 atoms): 105 to 1,571 s each on 16 vCPUs (AMD EPYC).", "r²SCAN+rVV10 single point of a slab in our DFT code, 2 runs (204 atoms): 499 to 686 s each on 60 vCPUs (Intel Xeon).", "r²SCAN+rVV10 single point of a slab in our DFT code, 3 runs (96 to 108 atoms): 193 to 234 s each on 16 vCPUs (AMD EPYC)."]}